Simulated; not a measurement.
{"formula": "Ca6Zn2N", "space_group": "P2_1/c", "property": "magnetic ground state among collinear orders", "method": {"name": "r²SCAN", "program": "dft", "known_error": "On metals with no moment on V to Ni or in an f shell in our tests, it told rightly whether a magnet has a net moment or is an antiferromagnet in 4 of 7, gave moments to 7 of 18 that have no magnetic order, and made weak magnets' moments several times too large. Its competing phases and elements may have used any of our builds. Put on one zero, their energies agreed within 0.13 meV per atom in nine of ten, but about one magnetic run in fifty ended in another state."}, "notes": ["The polarisation is averaged over about 0.1 eV."], "caution": "Some of these results are doubtful; see the notes after them.", "structure": {"cell": {"a": 6.978, "b": 7.278, "c": 12.012, "beta": 124.5}, "sites": [["Ca", "4e", 0.1482, 0.0163, 0.2352], ["Ca", "4e", 0.2235, 0.7218, 0.0432], ["Ca", "4e", 0.3241, 0.1854, 0.0424], ["Zn", "4e", 0.27, 0.065, 0.7494], ["N", "2a", 0, 0, 0]], "relaxed_in": "r²SCAN", "starting_structure": "a guess, made by putting other elements into a known structure and scaling its cell"}, "values": {"magnetic_order": "ferromagnetic", "kind_of_order_is_decided_in_this_method": false, "net_moment_μB_per_formula_unit": 0.46, "magnetisation_T": 0.021, "spin_polarisation_at_fermi_level_percent": 14, "list_of_orders": [{"order": "parallel spins", "energy_meV_per_magnetic_atom": 0}, {"order": "no moments", "energy_meV_per_magnetic_atom": 2.8}]}, "ground_state": {"method": "r²SCAN", "program": "dft", "energy_above_hull_meV_per_atom": 8}, "notes_on_the_results": {"notes": ["By their coarse meshes of k-points, the list's energies can be several meV off.", "The magnetic order is undecided, since the lowest states are too close to rank with confidence. One of them has no moments, and the values are for another. The moment lies between the atoms. DFT often gives a metal weak moments that the real one lacks, so this one's may not be real.", "This is the lowest state found from eight collinear starts. The list's distances and energies, per Ca, are from rougher runs with fewer k-points, on the structure relaxed from parallel spins. With the full k-points, and relaxed only where that promised a gain, the best other state lies 3.8 meV per Ca higher. Most of the moment lies outside the spheres of the atoms that count as magnetic, so these energies aren't couplings between those atoms' spins."]}}